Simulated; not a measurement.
{"formula": "Ta12O29(PO4)", "space_group": "C2", "property": "magnetic ground state among collinear orders", "method": {"name": "r²SCAN", "program": "dft", "known_error": "On oxides and halides that come out as metals without a U in our tests, it told rightly whether a magnet has a net moment or is an antiferromagnet in 25 of 44, and gave moments to 32 of 38 that have no magnetic order. Its competing phases and elements may have used any of our builds. Put on one zero, their energies agreed within 0.13 meV per atom in nine of ten, but about one magnetic run in fifty ended in another state."}, "notes": ["The moments are spins alone, and a site's is that within a sphere whose radius is about 0.4 of its atom's shortest bond.", "A label such as O1 counts that element's sites, in the structure's order.", "The values with spin–orbit coupling rest on a further run, with no atom moved and the spins started along c. All the others leave it out.", "Without a U, r²SCAN can turn an insulating oxide or halide with moments into a metal.", "r²SCAN can give a metal moments that are too large, or that the real one lacks, and can choose the wrong order."], "caution": "Some of these results are doubtful; see the notes after them.", "values": {"magnetic_order": "ferromagnetic", "kind_of_order_is_decided_in_this_method": false, "net_moment_μB_per_formula_unit": 0.86, "magnetisation_T": 0.016, "site_moments_μB": {"O1": 0.3, "O7": 0.13}, "spin_polarisation_at_fermi_level_percent": -49, "with_spin_orbit": {"sizes_of_spin_moments_μB": {"O": {"from": 0.0, "to": 0.31}}, "net_spin_moment_μB_per_formula_unit": 0.84}, "without_it_on_the_same_k_points": {"sizes_of_spin_moments_μB": {"O": {"from": 0.0, "to": 0.31}}, "net_spin_moment_μB_per_formula_unit": 0.84}, "list_of_orders": [{"order": "spins opposed in none of the O1–O1 pairs at 11.22 Å and all at 14.88 Å", "energy_meV_per_magnetic_atom": -0.5}, {"order": "parallel spins", "energy_meV_per_magnetic_atom": 0}, {"order": "spins opposed in all of the O1–O1 pairs at 11.22 Å and none at 14.88 Å", "energy_meV_per_magnetic_atom": 0.1}, {"order": "no moments", "energy_meV_per_magnetic_atom": 86}]}, "structure": {"cell": {"a": 22.115, "b": 3.844, "c": 17.607, "beta": 123.43}, "sites": [["Ta", "4c", 0.0415, 0.0031, 0.2907], ["Ta", "4c", 0.0842, 0.0078, 0.6241], ["Ta", "4c", 0.1251, 0.0144, 0.9572], ["Ta", "4c", 0.1246, 0.5087, 0.2177], ["Ta", "4c", 0.2088, 1, 0.5367], ["Ta", "4c", 0.2497, 0.0196, 0.8698], ["P", "2a", 0, 0.2626, 0], ["O", "2b", 0, 0.0089, 0.5], ["O", "4c", 0.022, 0.0056, 0.6729], ["O", "4c", 0.0331, 0.4789, 0.0876], ["O", "4c", 0.046, 0.0052, 0.842], ["O", "4c", 0.052, 0.5027, 0.2699], ["O", "4c", 0.0618, 0.044, 0.0082], ["O", "4c", 0.0833, 0.5078, 0.6223], ["O", "4c", 0.1045, 1.0007, 0.2255], ["O", "4c", 0.1262, 0.999, 0.408], ["O", "4c", 0.1468, 0.5226, 0.992], ["O", "4c", 0.1497, 0.0048, 0.5793], ["O", "4c", 0.1718, 0.0126, 0.7516], ["O", "4c", 0.1819, 0.5199, 0.1731], ["O", "4c", 0.1934, 0.0289, 0.9214], ["O", "4c", 0.2029, 0.4933, 0.342], ["O", "4c", 0.2235, 0.4988, 0.5221], ["O", "4c", 0.2247, 0.0211, 0.1007]], "relaxed_in": "r²SCAN", "starting_structure": "a guess, made by putting other elements into another crystal's structure, and relaxing or resizing it with learned potentials"}, "ground_state": {"method": "r²SCAN", "program": "dft", "energy_above_hull_meV_per_atom": 25}, "notes_on_the_results": {"notes": ["By their coarse meshes of k-points, the list's energies can be several meV off.", "The polarisation is averaged over about 0.1 eV, and is negative since it favours the minority spin.", "The magnetic order is undecided, since the lowest states are too close to rank with confidence. One of them has opposed spins and no net moment, and the values are for another.", "This is the lowest state found from 15 collinear starts. The list's distances and energies, per magnetic atom, are from rougher runs with fewer k-points, on the structure relaxed from parallel spins. With the full k-points, and relaxed only where that promised a gain, the best other state lies 0.3 meV per magnetic atom higher. The atoms that count as magnetic here are 3% of the O.", "The ground state's Fermi level lies about 0.4 eV below a gap of about 2.8 eV, with 1 hole between them for every 46 atoms. A functional without exact exchange, or a high symmetry, can spread out a carrier that the real crystal traps. The majority spin has a gap of 3.20 eV, with the Fermi level within 0.05 eV of its lower edge."]}}